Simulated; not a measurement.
{"material": "Pmc2₁ AlGaN₂(010) [wurtzite (10-10)] on Pnma GeS(100)", "family": "junctions of semiconductors and insulators", "design": {"substrate": "GeS", "film": "AlGaN2", "fit": 1}, "method": "One abrupt interface between two stoichiometric slabs in vacuum, at 0 K, with the film strained to the substrate. Indices are on the axes of each space group's standard setting. Each crystal was relaxed beforehand in r²SCAN+rVV10 in VASP. The learned potential PET-MAD ranked its faces and endings, and with D3 chose the arrangement, and but for magnetic metals and some other magnets set the film's thinning and inner displacements and each slab's far face, which DFT holds as they are. r²SCAN+rVV10 in our DFT code (PAW, 480 eV, dipole correction) relaxed up to 6 Å on each side of the interface, and the same atoms of each slab alone, for up to three pairs of endings. The values are those of the pair with the highest work of separation less the cost of its two cuts, which is the potential's less what the bare slabs gain in DFT. Band edges are those of the unstrained bulk crystals in HSE06, plus any spin–orbit shift from r²SCAN in VASP, lined up by the atoms' potentials in each slab's middle, and followed to the interface along any field there.", "check_against_measurements": {"summary": "The valence offsets were compared with published measurements on 103 pairs, whatever face was measured, and the conduction offsets on 40, many of them derived from measured gaps. They were 0.91 and 0.93 eV off (root mean square). Half of the valence offsets were within 0.38 eV, but 19 missed by over 1 eV, and the worst by 3.9 eV. Sorted afterwards, those with a face that is said to be made neutral by a partly filled plane, or with a warning of a field, did no better than predicting no change, and those with a gap of over 6 eV were about 1.2 eV off. The work and the dipole are unchecked. About a fifth of the library was added after this comparison: most of its magnets, ordered alloys and semimetals, every crystal of over 24 atoms, and those with Pr, Nd or a noble gas.", "properties": {"valence offset": {"bar": "missed, with a mean error in a change of 0.92 eV, against a bar of 0.35 and 1.76 for predicting no change", "least_change_taken_as_resolved": "0.95 eV"}, "conduction offset": {"bar": "missed, with a mean error in a change of 0.70 eV, against a bar of 0.35 and 1.42 for predicting no change", "least_change_taken_as_resolved": "0.95 eV"}}}, "warnings": ["Under this face, AlGaN₂'s ordered cell has planes with unlike shares of Ga and Al, where a random alloy's are alike. So its bare levels and the values belong to this ordering and ending, and needn't be the alloy's.", "AlGaN₂ is a small ordered cell, which stands for a crystal whose mixed atoms are usually disordered. Its gap and band edges may differ from a random one's by a few tenths of an eV.", "Nothing tests how far the two crystals would react in time, or whether this interface could be grown. Other faces, endings or oxygen contents can give very different values."], "substrate": {"formula": "GeS", "space_group": "Pnma", "lattice_lengths_A": [10.519, 3.602, 4.409], "face": "(100)", "cells_in_the_ending": 1, "outer_planes_before_relaxing": "GeS, GeS at 2.5 Å", "on_the_relaxed_bare_face": "each element's outermost atom lies at a depth of 0.0 Å for Ge and 0.3 Å for S", "hse06_gap_eV": 1.69, "r2scan_rvv10_gap_without_spin_orbit_coupling_eV": 1.3, "spin_orbit_coupling_included": true, "bare_ionisation_energy_eV": 5.16, "bare_electron_affinity_eV": 3.47}, "film": {"formula": "AlGaN2", "space_group": "Pmc2_1", "lattice_lengths_A": [3.141, 5.435, 5.088], "face": "(010)", "cells_in_the_ending": 1, "outer_planes_before_relaxing": "GaN, AlN at 0.9 Å, AlN at 2.7 Å", "on_the_relaxed_bare_face": "each element's outermost atom lies at a depth of 0.0 Å for N, 0.2 Å for Ga and 0.8 Å for Al", "note": "The lattice lengths are the unstrained crystal's, and the bare levels the strained film's.", "hse06_gap_eV": 4.39, "r2scan_rvv10_gap_without_spin_orbit_coupling_eV": 3.55, "spin_orbit_coupling_included": true, "bare_ionisation_energy_eV": 6.85, "bare_electron_affinity_eV": 2.46}, "fit": "3 cells of AlGaN₂(010) on 3 of GeS(100), with [10-1] along [011], in 47.6 Å² and 156 atoms; the film is strained by +4.5% and −4.9% in the plane and +0.2% along its normal", "values": {"valence_offset_eV": -1.61, "conduction_offset_eV": 1.09, "work_of_separation_J_per_m2": 1.22, "shortest_distance_across_A": 1.96, "interface_dipole_eV": 0.08, "alignment": "straddling (type I), with the lower conduction edge in GeS and the higher valence edge in GeS"}, "standard_errors": {}, "definitions": {"valence_offset_eV": "The film's valence edge less the substrate's.", "conduction_offset_eV": "The film's conduction edge less the substrate's.", "work_of_separation_J_per_m2": "The energy to part the interface into two relaxed slabs, with the film still strained.", "shortest_distance_across_A": "The shortest distance between an atom of the substrate and one of the film.", "interface_dipole_eV": "How far joining raises the film's levels against the substrate's, from where a common vacuum level puts them."}, "search": ["the learned potential PET-MAD, with D3's dispersion, relaxed 32 placings, and has a work of separation of 1.23 J/m² for this one", "GeS ends, before relaxing and in one cell of its face, in GeS, GeS at 2.5 Å", "AlGaN₂ ends, before relaxing and in one cell of its face, in GaN, AlN at 0.9 Å, AlN at 2.7 Å", "AlGaN₂'s indices are on its ordered cell's axes, and its (010) is the (10-10) face of its parent wurtzite"], "other_endings": [], "bonding": "shortest distance across 1.96 Å (N–Ge, the film's atom first); contacts within 1.17 times their covalent radii and 0.7 Å of both atoms' shortest: N–Ge 4.2 per nm² at 1.96–2.02 Å, Ga–S 2.1 per nm² at 2.39 Å, Ga–Ge 4.2 per nm² at 2.59 Å", "structure": {"cell_A": [[3.602, 4.409, 0.0], [-7.204, 4.409, 0.0], [0.0, 0.0, 60.48]], "symbols": "Ge S S Ge Ge S S Ge Ge S S Ge Ge S S Ge Ge S S Ge Ge S S Ge Ge S S Ge Ge S S Ge Ge S S Ge Ge S S Ge Ge S S Ge Ge S S Ge Ge S S Ge Ge S S Ge Ge S S Ge Ga N Al N N Al N Ga Ga N Al N N Al N Ga Ga N Al N N Al N Ga Ga N Al N N Al N Ga Ga N Al N N Al N Ga Ga N Al N N Al N Ga Ga N Al N N Al N Ga Ga N Al N N Al N Ga Ga N Al N N Al N Ga Ga N Al N N Al N Ga Ga N Al N N Al N Ga Ga N Al N N Al N Ga", "substrate_atoms": 60, "positions_from_the_learned_potential_A": [[-0.9, 7.06, 7.15], [-6.3, 4.25, 7.46], [-0.9, 6.47, 9.49], [-2.7, 4.87, 9.8], [-4.5, 3.83, 12.52], [-2.7, 6.64, 12.81], [-0.9, 4.44, 14.88], [-2.7, 6.03, 15.18], [-4.5, 2.78, 17.78], [-6.3, 4.38, 18.07], [-0.9, 6.58, 20.14], [-2.7, 4.99, 20.44], [-4.5, 3.83, 23.04], [-2.7, 6.64, 23.33], [-0.9, 4.44, 25.4], [-2.7, 6.03, 25.7], [-1.02, 7.21, 28.3], [-6.29, 4.41, 28.55], [-1.1, 6.42, 30.79], [-2.95, 5.04, 31.02], [-4.5, 7.06, 7.15], [0.9, 4.25, 7.46], [-4.5, 6.47, 9.49], [-6.3, 4.87, 9.8], [2.7, 3.83, 12.52], [0.9, 2.24, 12.81], [-4.5, 4.44, 14.88], [0.9, 1.63, 15.18], [-4.5, 7.19, 17.78], [0.9, 4.38, 18.07], [-4.5, 6.58, 20.14], [-6.3, 4.99, 20.44], [2.7, 3.83, 23.04], [0.9, 2.24, 23.33], [-4.5, 4.44, 25.4], [0.9, 1.63, 25.7], [-4.51, 7.55, 27.95], [1.05, 4.63, 28.59], [-4.5, 6.72, 31.22], [0.69, 1.0, 31.59], [-0.9, 2.65, 7.15], [-2.7, 4.25, 7.46], [-0.9, 2.06, 9.49], [0.9, 4.87, 9.8], [-0.9, 3.83, 12.52], [-2.7, 2.24, 12.81], [2.7, 4.44, 14.88], [0.9, 6.03, 15.18], [-0.9, 2.78, 17.78], [-2.7, 4.38, 18.07], [-0.9, 2.17, 20.14], [0.9, 4.99, 20.44], [-0.9, 3.83, 23.04], [-2.7, 2.24, 23.33], [2.7, 4.44, 25.4], [0.9, 6.03, 25.7], [-0.7, 3.05, 28.5], [-2.89, 4.43, 28.79], [-0.7, 2.87, 30.89], [0.2, 4.81, 31.81], [-0.15, 4.82, 53.11], [1.58, 5.3, 53.33], [-2.11, 2.56, 52.56], [-0.3, 3.06, 52.44], [-2.68, 2.35, 50.72], [-0.88, 6.23, 50.63], [0.37, 1.62, 49.8], [-1.51, 1.09, 49.79], [-0.3, 4.77, 47.95], [1.58, 5.3, 47.92], [-2.09, 2.56, 47.04], [-0.28, 3.08, 47.0], [-2.68, 2.34, 45.27], [-0.89, 6.23, 45.23], [0.38, 1.63, 44.36], [-1.5, 1.09, 44.33], [-0.3, 4.77, 42.5], [1.58, 5.3, 42.47], [-2.09, 2.56, 41.6], [-0.28, 3.08, 41.55], [-2.68, 2.34, 39.82], [-0.89, 6.23, 39.78], [0.38, 1.63, 38.91], [-1.5, 1.09, 38.88], [-0.3, 4.77, 37.06], [1.58, 5.3, 37.01], [-2.1, 2.57, 36.15], [-0.29, 3.07, 36.11], [-2.68, 2.4, 34.32], [-0.92, 6.29, 34.34], [0.35, 1.57, 33.48], [-1.53, 1.07, 33.51], [-4.95, 3.35, 53.11], [-3.22, 3.83, 53.33], [-3.31, 5.5, 52.56], [-1.5, 6.0, 52.44], [-3.88, 5.29, 50.72], [-5.68, 4.76, 50.63], [-0.83, 4.56, 49.8], [-2.72, 4.03, 49.79], [-5.1, 3.3, 47.95], [-3.22, 3.84, 47.92], [-3.29, 5.49, 47.04], [-1.48, 6.02, 47.0], [-3.88, 5.28, 45.27], [-5.69, 4.76, 45.23], [-0.82, 4.57, 44.36], [-2.7, 4.03, 44.33], [-5.1, 3.3, 42.5], [-3.22, 3.84, 42.47], [-3.29, 5.49, 41.6], [-1.48, 6.02, 41.55], [-3.88, 5.28, 39.82], [-5.69, 4.76, 39.78], [-0.82, 4.57, 38.91], [-2.7, 4.03, 38.88], [-5.1, 3.3, 37.06], [-3.22, 3.83, 37.02], [-3.27, 5.5, 36.16], [-1.46, 6.01, 36.12], [-3.88, 5.29, 34.38], [-5.68, 4.72, 34.39], [-0.78, 4.58, 33.47], [-2.69, 4.1, 33.41], [1.05, 1.88, 53.11], [-4.42, 6.77, 53.33], [2.7, 4.03, 52.56], [-6.3, 4.53, 52.44], [2.12, 3.82, 50.72], [0.32, 3.29, 50.63], [-2.03, 7.5, 49.8], [-3.92, 6.97, 49.79], [0.9, 1.83, 47.95], [-4.42, 6.77, 47.92], [2.71, 4.02, 47.04], [-6.29, 4.55, 47.0], [2.12, 3.81, 45.27], [0.31, 3.29, 45.23], [-2.02, 7.51, 44.36], [-3.9, 6.97, 44.33], [0.9, 1.83, 42.5], [-4.42, 6.77, 42.47], [2.71, 4.02, 41.6], [-6.29, 4.55, 41.55], [2.12, 3.81, 39.82], [0.31, 3.29, 39.78], [-2.02, 7.51, 38.91], [-3.9, 6.97, 38.88], [0.91, 1.84, 37.07], [-4.41, 6.77, 37.02], [2.72, 4.03, 36.17], [-6.29, 4.57, 36.15], [2.09, 3.78, 34.39], [0.3, 3.24, 34.35], [-2.04, 7.52, 33.58], [-3.82, 7.01, 33.5]], "relaxed_positions_A": [[-0.9, 7.06, 7.15], [-6.3, 4.25, 7.46], [-0.9, 6.47, 9.49], [-2.7, 4.87, 9.8], [-4.5, 3.83, 12.52], [-2.7, 6.64, 12.81], [-0.9, 4.44, 14.88], [-2.7, 6.03, 15.18], [-4.5, 2.78, 17.78], [-6.3, 4.38, 18.07], [-0.9, 6.58, 20.14], [-2.7, 4.99, 20.44], [-4.5, 3.83, 23.04], [-2.7, 6.64, 23.33], [-0.9, 4.44, 25.4], [-2.7, 6.03, 25.7], [-1.02, 7.2, 28.27], [-6.29, 4.42, 28.54], [-1.11, 6.44, 30.77], [-2.94, 5.04, 30.99], [-4.5, 7.06, 7.15], [0.9, 4.25, 7.46], [-4.5, 6.47, 9.49], [-6.3, 4.87, 9.8], [2.7, 3.83, 12.52], [0.9, 2.24, 12.81], [-4.5, 4.44, 14.88], [0.9, 1.63, 15.18], [-4.5, 7.19, 17.78], [0.9, 4.38, 18.07], [-4.5, 6.58, 20.14], [-6.3, 4.99, 20.44], [2.7, 3.83, 23.04], [0.9, 2.24, 23.33], [-4.5, 4.44, 25.4], [0.9, 1.63, 25.7], [-4.52, 7.6, 27.85], [1.04, 4.67, 28.55], [-4.51, 6.72, 31.21], [0.68, 1.01, 31.56], [-0.9, 2.65, 7.15], [-2.7, 4.25, 7.46], [-0.9, 2.06, 9.49], [0.9, 4.87, 9.8], [-0.9, 3.83, 12.52], [-2.7, 2.24, 12.81], [2.7, 4.44, 14.88], [0.9, 6.03, 15.18], [-0.9, 2.78, 17.78], [-2.7, 4.38, 18.07], [-0.9, 2.17, 20.14], [0.9, 4.99, 20.44], [-0.9, 3.83, 23.04], [-2.7, 2.24, 23.33], [2.7, 4.44, 25.4], [0.9, 6.03, 25.7], [-0.71, 3.07, 28.46], [-2.88, 4.42, 28.77], [-0.68, 2.89, 30.84], [0.21, 4.83, 31.79], [-0.15, 4.83, 53.1], [1.58, 5.31, 53.32], [-2.11, 2.56, 52.55], [-0.3, 3.07, 52.43], [-2.69, 2.36, 50.71], [-0.89, 6.24, 50.62], [0.37, 1.63, 49.79], [-1.52, 1.1, 49.78], [-0.3, 4.77, 47.94], [1.58, 5.31, 47.91], [-2.1, 2.56, 47.03], [-0.29, 3.08, 46.99], [-2.69, 2.35, 45.26], [-0.9, 6.24, 45.22], [0.38, 1.64, 44.35], [-1.5, 1.1, 44.32], [-0.3, 4.77, 42.49], [1.58, 5.31, 42.46], [-2.1, 2.56, 41.59], [-0.29, 3.08, 41.54], [-2.69, 2.35, 39.81], [-0.9, 6.24, 39.77], [0.38, 1.64, 38.9], [-1.5, 1.1, 38.87], [-0.3, 4.77, 37.04], [1.57, 5.31, 37.0], [-2.11, 2.57, 36.14], [-0.3, 3.08, 36.1], [-2.7, 2.4, 34.31], [-0.93, 6.29, 34.32], [0.32, 1.57, 33.47], [-1.55, 1.06, 33.48], [-4.96, 3.36, 53.1], [-3.22, 3.84, 53.32], [-3.31, 5.5, 52.55], [-1.5, 6.01, 52.43], [-3.89, 5.3, 50.71], [-5.69, 4.77, 50.62], [-0.83, 4.57, 49.79], [-2.72, 4.04, 49.78], [-5.1, 3.3, 47.94], [-3.23, 3.84, 47.91], [-3.3, 5.5, 47.03], [-1.49, 6.02, 46.99], [-3.89, 5.29, 45.26], [-5.7, 4.77, 45.22], [-0.82, 4.58, 44.35], [-2.7, 4.04, 44.32], [-5.1, 3.3, 42.49], [-3.23, 3.84, 42.46], [-3.3, 5.5, 41.59], [-1.49, 6.02, 41.54], [-3.89, 5.29, 39.81], [-5.7, 4.77, 39.77], [-0.82, 4.58, 38.9], [-2.7, 4.04, 38.87], [-5.11, 3.31, 37.04], [-3.23, 3.84, 37.01], [-3.28, 5.5, 36.14], [-1.47, 6.02, 36.11], [-3.89, 5.29, 34.37], [-5.69, 4.73, 34.36], [-0.79, 4.58, 33.46], [-2.69, 4.1, 33.39], [1.05, 1.89, 53.1], [-4.43, 6.78, 53.32], [2.69, 4.03, 52.55], [-6.3, 4.54, 52.43], [2.12, 3.83, 50.71], [0.31, 3.3, 50.62], [-2.03, 7.51, 49.79], [-3.92, 6.98, 49.78], [0.9, 1.83, 47.94], [-4.43, 6.78, 47.91], [2.71, 4.03, 47.03], [-6.29, 4.55, 46.99], [2.11, 3.82, 45.26], [0.31, 3.3, 45.22], [-2.02, 7.52, 44.35], [-3.9, 6.98, 44.32], [0.9, 1.83, 42.49], [-4.43, 6.78, 42.46], [2.71, 4.03, 41.59], [-6.29, 4.55, 41.54], [2.11, 3.82, 39.81], [0.31, 3.3, 39.77], [-2.02, 7.52, 38.9], [-3.9, 6.98, 38.87], [0.9, 1.84, 37.05], [-4.42, 6.77, 37.02], [2.71, 4.03, 36.15], [-6.3, 4.57, 36.14], [2.08, 3.78, 34.38], [0.29, 3.24, 34.33], [-2.05, 7.52, 33.57], [-3.83, 7.01, 33.48]], "largest_force_eV_per_A": 0.057}, "run_times": ["structure search with the learned potential PET-MAD and D3 (156 atoms): 198 s on 16 vCPUs (Intel Xeon).", "r²SCAN+rVV10 potentials and edges of a bulk crystal in our DFT code, 2 runs (8 atoms): 5 to 6 s each on 16 vCPUs (AMD EPYC, Intel Xeon).", "HSE06 band edges of a bulk crystal in our DFT code, 2 runs (8 atoms): 6 to 7 s each on 16 vCPUs (AMD EPYC).", "r²SCAN+rVV10 relaxation of a slab in our DFT code, 3 runs (60 to 156 atoms): 56 to 447 s each on 16 vCPUs (AMD EPYC).", "r²SCAN+rVV10 single point of a slab in our DFT code, 3 runs (60 to 156 atoms): 32 to 225 s each on 16 vCPUs (AMD EPYC, Intel Xeon)."]}